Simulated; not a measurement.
{"subject": "Segregation of Ta to the Σ3 (112)[1-10] symmetric tilt boundary of W (bcc)", "series": ["Guests at the Σ3 (112)[1-10] symmetric tilt boundary of W (bcc), in which the guest changes", "Ta at the grain boundaries of W (bcc), in which the boundary changes", "Ta at the Σ3 (112)[1-10] symmetric tilt boundary of bcc metals, in which the host changes"], "method": "Plane-wave PAW r²SCAN, at a cutoff of 330 eV, with no spin–orbit coupling, zero-point energy or entropy. The periodic cell has 120 sites and one guest for every 0.74 nm² of the boundary, 9.0 Å from its images. Its size is fixed, and its second boundary, whose atoms are held, is 13.0 Å away. The learned potential PET-MAD proposed forms at the boundary from 18 starts. r²SCAN relaxed 3 of those forms, mostly the likeliest to be lowest. The perfect crystal, in a cell of 128 sites, was searched likewise. The starts had the guest both on sites and in holes, and an atom that it replaces goes to the perfect crystal. A guest beside a vacancy wasn't tried, and a large one may lie lower there. Relaxations ran to 0.015 eV/Å, looser than the program's default, on 6 k-points with a Gaussian smearing of 0.25 eV. Each energy is a single point on 30 k-points, at a smearing of 0.15 eV, with a search for lower electronic states, extrapolated to no smearing. In those the program solves a few k-points and interpolates to the rest, which isn't its default, and the search's trials take a coarser mesh. The other cells' meshes are about as dense. The other methods are such single points on r²SCAN's lowest structures, scaled to their own volume of W: PBEsol (330 eV, lengths × 0.9952) and RPBE (330 eV, lengths × 1.0091). Neighbours are an element's atoms up to 1.25 times as far as its nearest. A segregation energy is a form's energy less that of the guest's lowest form in the perfect crystal, so a negative one means that the boundary binds it. Whether the guest would dissolve or precipitate isn't tested.", "known_errors": "In our tests on 14 cases in metals, twice the area moved the lowest segregation energy by 0.04 eV on average (6% of the mean size, and at most 0.20 eV), and the change in the work of separation by 0.05 eV on average (5% of the mean size, and at most 0.39 eV). Harder searches on other potentials found a form over 0.05 eV lower, in the bulk or at the boundary, in none of 40 random cases, and on the faces in 1 of 40.", "lab_check": "This sort missed its lab check, of segregation energies in metals. Differences between guests' enthalpies in one metal were off by 0.43 eV, or 139% of their measured size. The median of three of our higher-energy boundaries stood for a polycrystal. Ours is the lowest site's energy at 0 K, while a measurement is made hot, and averages over many sites.", "clean_boundary": {"method": "r²SCAN", "crystal": "bcc", "sigma": 3, "disorientation_deg": 60.0, "energy_J_m2": 0.831, "excess_volume_A": 0.09, "work_of_separation_J_m2": 6.65, "roomiest_hole_radius_A": 1.97, "roomiest_hole_radius_in_the_bulk_A": 1.77, "repeat_in_coincidence_cells": 1, "found_by": "A search of 3,727 trials on interatomic potentials, ranked by the learned PET-MAD, varied the grains' slide, the boundary's number of atoms and its repeat, at the crystal's composition. r²SCAN relaxed the lowest candidates, and this is the lowest of those that ended soundly, or the simplest that ties with it."}, "in_the_perfect_crystal": [{"form": "in place of W", "r²SCAN": {"site_without_the_guest": {"neighbours": "14 W at a mean 2.92 Å", "Voronoi_volume_A3": 15.9}, "guest_to_neighbours_A": {"W": [2.76, 2.76, 2.76, 2.76, 2.76, 2.76, 2.76, 2.76, 3.17, 3.17, 3.17, 3.17, 3.17, 3.17]}, "guest_Voronoi_volume_A3": 16.2, "largest_move_of_the_host_A": 0.02, "guest_Bader_charge_e": 0.81, "guest_Hirshfeld_moment_muB": 0.0}, "PBEsol": {"guest_Hirshfeld_moment_muB": 0.0}, "RPBE": {"guest_Hirshfeld_moment_muB": 0.0}}], "at_the_boundary": [{"form": "in place of W, on the plane (the roomiest site)", "such_places_per_nm2": 8.13, "r²SCAN": {"site_without_the_guest": {"neighbours": "14 W at a mean 2.96 Å", "Voronoi_volume_A3": 16.5}, "guest_to_neighbours_A": {"W": [2.77, 2.78, 2.8, 2.8, 2.81, 2.81, 2.81, 2.81, 3.18, 3.18, 3.19, 3.19, 3.22, 3.22]}, "guest_Voronoi_volume_A3": 16.8, "largest_move_of_the_host_A": 0.03, "guest_Bader_charge_e": 0.83, "guest_Hirshfeld_moment_muB": 0.0, "segregation_energy_eV": 0.02}, "PBEsol": {"guest_Hirshfeld_moment_muB": 0.0}, "RPBE": {"guest_Hirshfeld_moment_muB": 0.0}}, {"form": "in place of W, 2.6 Å from the plane (the tightest site)", "such_places_per_nm2": 16.26, "r²SCAN": {"site_without_the_guest": {"neighbours": "14 W at a mean 2.93 Å", "Voronoi_volume_A3": 15.9}, "guest_to_neighbours_A": {"W": [2.75, 2.75, 2.76, 2.76, 2.76, 2.77, 2.77, 2.8, 3.16, 3.16, 3.16, 3.17, 3.18, 3.21]}, "guest_Voronoi_volume_A3": 16.2, "largest_move_of_the_host_A": 0.03, "guest_Bader_charge_e": 0.81, "guest_Hirshfeld_moment_muB": 0.0, "segregation_energy_eV": 0.1}}, {"form": "in place of W, 1.4 Å from the plane", "such_places_per_nm2": 16.26, "r²SCAN": {"site_without_the_guest": {"neighbours": "13 W at a mean 2.91 Å", "Voronoi_volume_A3": 16.2}, "guest_to_neighbours_A": {"W": [2.75, 2.75, 2.76, 2.76, 2.76, 2.78, 2.81, 2.81, 3.16, 3.18, 3.18, 3.18, 3.18]}, "guest_Voronoi_volume_A3": 16.6, "largest_move_of_the_host_A": 0.04, "guest_Bader_charge_e": 0.77, "guest_Hirshfeld_moment_muB": 0.0, "segregation_energy_eV": 0.11}}], "lowest_form": {"segregation_energy_eV": {"r²SCAN": 0.02, "PBEsol": 0.04, "RPBE": 0.03}, "agreement": "In r²SCAN, PBEsol and RPBE the value is within 0.05 eV of zero."}, "cohesion": {"method": "The cell is parted at the weakest cut that was found for the clean boundary (others may be as weak) by 13 Å of vacuum, with a dipole correction, and relaxed. The change in the work of separation is the guest's energy on the faces less that in its lowest form at the boundary (Rice and Wang's measure), so a positive one strengthens it and a negative one embrittles it. This is ideal brittle parting, with no plasticity, and it matters only as far as the guest gathers there. r²SCAN relaxed 3 of the potential's forms on the faces.", "lab_check": "This sort passed its lab check, of the sign of a guest's effect on cohesion in metals. Most of those measurements are loose, and the size of the change is unchecked.", "with_the_guest_in_its_lowest_form_on_or_just_under_either_face": {"form": "in place of W, in the outermost plane of a face", "r²SCAN": {"site_without_the_guest": {"neighbours": "8 W at a mean 2.82 Å"}, "guest_to_neighbours_A": {"W": [2.65, 2.75, 2.75, 2.77, 2.79, 3.08, 3.09, 3.17]}, "largest_move_of_the_host_A": 0.06, "guest_Bader_charge_e": 0.47, "guest_Hirshfeld_moment_muB": 0.21, "change_in_work_function_eV": -0.09, "segregation_energy_eV": -0.12}, "PBEsol": {"guest_Hirshfeld_moment_muB": 0.0}, "RPBE": {"guest_Hirshfeld_moment_muB": 0.0}, "change_in_work_of_separation_eV_per_guest": {"r²SCAN": -0.14, "PBEsol": -0.17, "RPBE": -0.12}, "at_this_coverage": {"r²SCAN": {"J_m2": -0.03, "percent_of_the_clean_work": -0.5}}, "agreement": "The methods agree on the sign. In r²SCAN, PBEsol and RPBE it lowers the work of separation of the boundary. They span 0.05 eV, or 29% of the largest."}, "with_the_guest_left_where_that_cut_finds_it": "the same form"}, "structure": {"about": "The lowest form at the boundary, relaxed in r²SCAN, in Å, from the guest outwards. The boundary is normal to z.", "cell": [[8.963, 0.0, 0.0], [4.482, 8.233, 0.0], [0.0, 0.0, 26.052]], "atoms": "Ta 0.00 0.00 0.00; W 0.00 -2.77 0.00; W 0.00 2.78 0.00; W 0.00 -0.90 2.65; W 0.00 -0.90 -2.65; W -2.25 0.95 -1.38; W 2.26 0.95 -1.38; W 2.26 0.95 1.38; W -2.26 0.95 1.38; W 2.24 -1.80 1.37; W -2.24 -1.80 1.37; W -2.24 -1.81 -1.37; W 2.24 -1.81 -1.37; W 0.00 1.85 -2.64; W 0.00 1.85 2.64; W 4.48 0.01 0.00; W 0.00 -3.64 2.64; W 0.00 -3.64 -2.64; W -2.24 3.69 -1.37; W 2.24 3.69 -1.37; W 2.24 0.04 -3.93; W -2.24 0.04 -3.93; W 2.24 0.04 3.94; W -2.24 0.04 3.94; W 2.24 3.69 1.37; W -2.24 3.69 1.37; W -4.48 -2.73 0.00; W 4.48 2.76 0.00; W 2.24 -2.71 3.93; W -2.24 -2.71 3.93; W -4.48 -0.89 2.64; W -4.48 -0.90 -2.64; W 2.24 -2.71 -3.93; W -2.24 -2.71 -3.93; W 0.00 0.95 -5.22; W 0.00 0.95 5.22; W 2.24 2.78 -3.94; W -2.24 2.78 -3.94; W 2.24 2.79 3.94; W -2.24 2.79 3.94; W 4.48 1.85 -2.63; W 4.48 1.85 2.63; W 0.00 -1.80 -5.22; W 0.00 -1.79 5.22; W -4.48 -3.63 2.64; W -4.48 -3.64 -2.64; W 0.00 3.69 -5.22; W 0.00 3.69 5.22; W 4.48 0.95 -5.22; W 4.48 0.95 5.22; W 2.24 -0.88 -6.52; W 2.24 -0.88 6.52; W -2.24 -0.88 -6.52; W -2.24 -0.88 6.52; W -4.48 -1.80 -5.22; W -4.48 -1.79 5.22; W 2.24 1.86 -6.52; W -2.24 1.86 -6.52; W 2.24 1.86 6.52; W -2.24 1.86 6.52; W 2.24 -3.63 6.52; W 2.24 -3.63 -6.52; W -2.24 -3.63 -6.52; W -2.24 -3.63 6.52; W 4.48 3.69 -5.22; W 4.48 3.69 5.22; W 0.00 0.03 -7.81; W 0.00 0.03 7.81; W 0.00 -2.72 -7.81; W 0.00 -2.71 7.81; W 0.00 2.77 -7.81; W 0.00 2.78 7.81; W 4.48 0.03 -7.81; W 4.48 0.03 7.81; W -4.48 -2.72 -7.81; W -4.48 -2.71 7.81; W 2.24 0.94 -9.10; W 2.24 0.94 9.10; W -2.24 0.94 -9.10; W -2.24 0.94 9.10; W 4.48 2.77 -7.81; W 4.48 2.77 7.81; W 2.24 -1.80 -9.10; W 2.24 -1.80 9.10; W -2.24 -1.80 -9.10; W -2.24 -1.80 9.10; W 2.24 3.68 -9.10; W -2.24 3.68 -9.10; W 2.24 3.69 9.10; W -2.24 3.69 9.10; W 0.00 -0.88 -10.39; W 0.00 -0.87 10.40; W 0.00 1.87 -10.39; W 0.00 1.87 10.40; W 0.00 -3.62 -10.39; W 0.00 -3.62 10.40; W -4.48 -0.88 -10.39; W -4.48 -0.87 10.40; W 4.48 1.87 -10.39; W 4.48 1.87 10.40; W 2.24 0.03 -11.66; W -2.24 0.03 -11.66; W 2.24 0.03 11.66; W -2.24 0.03 11.66; W -4.48 -3.62 -10.39; W -4.48 -3.62 10.40; W 2.24 -2.71 -11.66; W -2.24 -2.71 -11.66; W 2.24 -2.71 11.66; W -2.24 -2.71 11.66; W 2.24 2.78 -11.66; W -2.24 2.78 -11.66; W 2.24 2.78 11.66; W -2.24 2.78 11.66; W 0.00 0.97 -13.03; W 0.00 -1.78 -13.03; W 0.00 3.71 -13.03; W 4.48 0.97 -13.03; W -4.48 -1.78 -13.03; W 4.48 3.71 -13.03"}, "run_times": ["relaxations with the learned potential PET-MAD, which propose the guest's sites, 3 runs (120 to 128 atoms): 55 to 256 s each on 16 vCPUs (AMD EPYC, Intel Xeon).", "r²SCAN relaxation, 14 runs (120 to 129 atoms): 111 to 590 s each on 8 vCPUs (AMD EPYC, AMD EPYC 9755, Intel Xeon, Intel Xeon 6975P-C).", "r²SCAN single point, with a search for lower electronic states, in the DFT code (128 atoms): 31 s on one H200.", "r²SCAN single point, with a search for lower electronic states, in the DFT code, 6 runs (120 to 128 atoms): 344 to 719 s each on 16 vCPUs (AMD EPYC, Intel Xeon 6975P-C).", "PBEsol stresses of the perfect crystal, for its lattice, in the DFT code (1 atoms): 4 s on 16 vCPUs (AMD EPYC).", "PBEsol single point, with a search for lower electronic states, in the DFT code, 3 runs (120 to 128 atoms): 132 to 348 s each on 16 vCPUs (AMD EPYC, Intel Xeon).", "PBEsol single point, with a search for lower electronic states, in the DFT code, 2 runs (120 to 128 atoms): 14 to 28 s each on one H200.", "RPBE stresses of the perfect crystal, for its lattice, in the DFT code (1 atoms): 5 s on 16 vCPUs (AMD EPYC).", "RPBE single point, with a search for lower electronic states, in the DFT code, 3 runs (120 to 128 atoms): 230 to 582 s each on 16 vCPUs (AMD EPYC, Intel Xeon).", "RPBE single point, with a search for lower electronic states, in the DFT code, 2 runs (120 to 128 atoms): 12 to 31 s each on one H200.", "r²SCAN single point, with a search for lower electronic states, in the DFT code, 2 runs (120 atoms): 56 to 137 s each on one H100.", "PBEsol single point, with a search for lower electronic states, in the DFT code (120 atoms): 34 s on one H100.", "RPBE single point, with a search for lower electronic states, in the DFT code (120 atoms): 32 s on one H100."]}